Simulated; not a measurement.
{"formula": "Y8As3Se5", "space_group": "R-3m", "property": "orbital make-up of the electronic states", "method": {"name": "r²SCAN, with Löwdin's projections of the states", "program": "our DFT code", "known_error": "In our tests on 61 crystals, our DFT code and VASP agreed within 0.05 eV on a centre and 1 point on a share nine times in ten, but another choice of orbitals often changes a share by 10 to 60% of itself, and typically moves a centre by 0.1 eV, or by 0.3 for an early metal's d and 0.7 for a metal's p."}, "notes": ["Our DFT code projects the states on free atoms' orbitals, made orthogonal by Löwdin's method, and our own script averages over energy, so counts and shares are approximate.", "A shell's centre is the mean energy of the middle 80% of its filled states, over all its element's atoms, and its marks are the means around their 10% and 90% points. Its count includes its share of the bonds, so a formally empty shell has one too.", "Energies are from the Fermi level, and states are counted down to −17 eV. A shell may have gaps between its marks, so its centre is a mean and needn't be a level. Weight in a distant band can pull a mark far out, and the centre too.", "Densities of states are of both spins, and are converged to about 5%, except beside narrow peaks and in dips. Those at the Fermi level are averaged over about 0.1 eV, so beside a steep edge they take in its tail.", "The rest of the states lies in shells that aren't named, such as most elements' outer s, or in no orbital, as between the atoms. Most metals' empty p shells aren't projected on, so their neighbours' counts and shares take in part of that weight.", "The d shell of Y is wide enough to take in part of the neighbours' states, so its weight in the filled states and at the Fermi level can be too high.", "These states are calculated without spin–orbit coupling, which would split Se 4p."], "values": {"filled_shells": {"Y 4d": {"electrons_per_atom": 2.1, "centre_eV": null, "lower_mark_eV": null, "upper_mark_eV": -0.4}, "As 4s": {"electrons_per_atom": 1.5, "centre_eV": -11.62, "lower_mark_eV": -11.8, "upper_mark_eV": -11.2}, "As 4p": {"electrons_per_atom": 3.9, "centre_eV": -3.47, "lower_mark_eV": -4.9, "upper_mark_eV": -2.8}, "Se 4p": {"electrons_per_atom": 4.7, "centre_eV": -5.04, "lower_mark_eV": -6.0, "upper_mark_eV": -3.8}}, "states_at_the_fermi_level_per_eV_per_atom": 0.3, "mean_states_per_eV_per_atom_in_ranges_from_the_fermi_level": {"−1.5 to 0 eV": 0.2, "−0.3 to 0 eV": 0.34, "0 to 0.3 eV": 0.37, "0 to 1.5 eV": 0.56}, "shares_at_the_fermi_level_percent": {"Y 4d": 85, "Se 4p": 6, "As 4p": 3, "the rest": 6}, "states_at_the_fermi_level_per_eV_per_atom_of_its_element": {"Y 4d": 0.51, "As 4s": 0.004, "As 4p": 0.054, "Se 4p": 0.06}}, "structure": {"cell": {"a": 8.18, "c": 20.102}, "sites": [["Y", "6c", 0, 0, 0.2456], ["Y", "18h", 0.1633, 0.8367, 0.0868], ["As", "9d", 0.5, 0, 0.5], ["Se", "3a", 0, 0, 0], ["Se", "3b", 0, 0, 0.5], ["Se", "9e", 0.5, 0, 0]], "relaxed_in": "r²SCAN", "starting_structure": "a guess, made by putting other elements into another crystal's structure, and relaxing or resizing it with learned potentials"}, "ground_state": {"method": "r²SCAN", "program": "our DFT code", "energy_above_hull_meV_per_atom": 0, "magnetic_order": "none"}, "notes_on_the_results": {"notes": ["Part of Y 4d lies far down, among the s bands, which pull its lower mark down to −10.2 eV, and can pull its centre too, which comes out at −3.78 eV, so neither is given as a value.", "Within 1.5 eV of the Fermi level the density of states, per eV and atom and averaged over about 0.1 eV, is highest (0.85) at the upper end of that range. Within 1.5 eV of the Fermi level it is lowest (0.051) at the lower end of that range."]}, "run_times": {"this_property": ["Our DFT code, r²SCAN single point with density of states (16 atoms, 6×6×6 k-mesh, 10×10×10 k-mesh for the density of states): 45 s on 16 vCPUs (AMD EPYC)."]}}